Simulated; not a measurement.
{"property": "nucleation of a metal on a surface: a small cluster, flat against heaped", "metal": "In", "atoms": 3, "substrate": "bare WC(0001), ending in W", "series": ["In clusters on bare WC(0001), ending in W, by the number of atoms", "Clusters of 3 atoms on bare WC(0001), ending in W, by the metal", "Clusters of 3 In atoms, by the substrate"], "slab": "The slab was cut from the bulk crystal, with 7 atomic layers, and W outermost on both sides. The lowest 3 are held at the bulk's places. Its cell has 84 atoms.", "method": "Plane-wave PAW DFT, with a dipole correction, a 3×3 k-mesh and 0.15 eV of Gaussian smearing, from which the energies are extrapolated to none. r²SCAN+rVV10 (cutoff 450 eV) chose the structures. RPBE (420 eV) and PBEsol (420 eV) relaxed those again wherever they give a value, with no wider search. All are on r²SCAN+rVV10's lattice. In the DFT code each final energy had a search for lower electronic states with collinear spins, which doesn't try every magnetic order. There is no spin–orbit, zero-point or thermal term, and no vibrations were calculated. The free atom is in each method's lowest state, which needn't be the real atom's.", "search": "The learned potentials PET-MAD-S v1.6.0 and PET-OMat-S v1.0.0 (with D3) and a third one relaxed 390 random, grown and altered starts, and any that split or came within 4.3 Å of its periodic image was dropped. r²SCAN+rVV10 at 450 eV on a 2×2 k-mesh shifted off Γ began to relax 13 of their low structures, and went on with 8, of which 3 had the full settings. A potential also chose some of the relaxations' steps, but every structure here ends on DFT's own forces (at most 0.06 eV/Å, or 0.08 in the other relaxed methods).", "definitions": "A cluster is heaped if an atom sits on top of others, or stands over 1.2 Å above one and clearly further from the slab, so an upright one counts. Any other is called flat, and can be tilted, puckered or even three-dimensional. Either may be a saddle. One under which a bond of the slab has parted counts apart, as reacted. Reactions, alloying and defects weren't searched for. But for their difference, the energies are of the lower of flat and heaped, and a positive binding is a gain.", "known_errors": "This method missed our own marks against measurements. In r²SCAN+rVV10, dimers' binding on metals had a median error of 47% (0.09 eV; always guessing the measured median gives 34%), too strong in 6 of 14, with the right sign in 10 of 11 changes over 0.1 eV. Lone atoms' binding, nearly all on metals, had a median error of 26% (0.53 eV; always guessing the measured median gives 15%), too strong in 21 of 26, with the right sign in 48 of 62 changes over 0.1 eV. Whether the flat cluster of six is the lower gave the observed wetting in 50 of 59 pairs, and wrongly said 'wets' in 9 and 'does not wet' in 0, while guessing that metals alone are wetted gets 50. No nitride, silica or passivated face was among these. A search of twice the effort from another seed, on 25 random pairs of this sort, ended over 0.1 eV lower for 8 of 129 structures and as much higher for 1 (by at most 1.2 eV, or 11% of that one's binding against free atoms). It found 6 forms that the first hadn't, and missed 3. With a denser mesh (and a metal one layer thicker) or a wider sheet, the binding per atom of 12 clusters of four against free atoms moved by at most 0.09 eV (2%). Heaped less flat moved by at most 0.11 eV (10% of its mean size), but for one case whose new search missed the lowest heap, by 2.0 eV.", "energies_eV": {"binding per atom, against lone adatoms": {"r²SCAN+rVV10": 0.32, "RPBE": 0.22, "PBEsol": 0.37}, "binding of the last atom, against a lone adatom": {"r²SCAN+rVV10": 0.58, "RPBE": 0.45, "PBEsol": 0.63}, "binding per atom, against free atoms": {"r²SCAN+rVV10": 3.33, "RPBE": 2.52, "PBEsol": 3.32}}, "agreement_on_the_sign": {"binding per atom, against lone adatoms": "all 3 methods agree"}, "forms_not_found": {"heaped": "Of the heaped structures that r²SCAN+rVV10 followed, 5 became flat."}, "structures_in_r²SCAN+rVV10": {"surface_cell_ang": [[10.07, 0.0], [-5.04, 8.72]], "flat": {"shape": "a line", "raised_atoms": 0, "distances_between_neighbours_ang": [3.04, 3.04], "each_atom's_nearest_in_the_slab_ang": ["W 2.81, W 2.96", "W 2.85, W 2.85", "W 2.81, W 2.96"], "heights_over_the_clean_slab's_highest_atom_but_H_ang": [2.48, 2.45, 2.48], "largest_move_of_a_slab_atom_but_H_ang": 0.05, "bader_charge_e": 0.19, "atoms'_Hirshfeld_moments_muB": [0.0, 0.0, 0.0], "moment_of_the_cell_muB": 0.0, "work_function_eV": 4.63, "binding_within_the_cluster_lifted_off_and_frozen_eV": 2.81, "binding_of_that_frozen_cluster_to_the_slab_eV": 7.19, "distance_to_its_periodic_image_ang": 5.7, "atoms_from_its_middle_ang": ["In 2.62 1.53 0.01", "In 0.01 -0.02 -0.02", "In -2.63 -1.51 0.01"], "nearest_slab_atoms_ang": ["W -3.82 -2.18 -2.44", "W 3.80 2.22 -2.44", "W -1.26 -0.70 -2.48", "W 1.24 0.74 -2.48"]}}, "lone_adatom": {"binding_against_the_free_atom_eV": {"r²SCAN+rVV10": 3.02, "RPBE": 2.3, "PBEsol": 2.95}, "in_r²SCAN+rVV10": {"each_atom's_nearest_in_the_slab_ang": ["W 3.05, W 3.06, W 3.06"], "heights_over_the_clean_slab's_highest_atom_but_H_ang": [2.56], "largest_move_of_a_slab_atom_but_H_ang": 0.01, "bader_charge_e": 0.25, "atoms'_Hirshfeld_moments_muB": [0.0], "moment_of_the_cell_muB": 0.0, "work_function_eV": 4.74}}, "free_atom's_unpaired_electrons": {"r²SCAN+rVV10": 1.0, "RPBE": 1.0, "PBEsol": 1.0}, "clean_slab_in_r²SCAN+rVV10": {"work_function_eV": 5.18}, "other_runs": "Those of the lone adatom, the clean slab and the other references are in this pair's record of two atoms, and each smaller cluster's in its own.", "run_times": ["relaxations with a learned potential, and not DFT, 4 runs (87 atoms): 1 to 12 s each on one shared H100.", "search for a cluster's structures on the learned potential PET-MAD-S v1.6.0 (87 atoms): 231 s on 8 vCPUs (Intel Xeon).", "search for a cluster's structures on the learned potential PET-OMat-S v1.0.0 (87 atoms): 333 s on 8 vCPUs (Intel Xeon).", "r²SCAN+rVV10 points of a first look at a cluster, in the DFT code, 3 runs (87 atoms): 12 to 16 s each on one H100.", "r²SCAN+rVV10 points of a first look at a cluster (first steps chosen on PET-MAD-S v1.6.0, corrected to them), in the DFT code, 6 runs (87 atoms): 16 to 24 s each on one H100.", "r²SCAN+rVV10 points of a first look at a cluster (first steps chosen on PET-OMat-S v1.0.0, corrected to them), in the DFT code, 4 runs (87 atoms): 16 to 21 s each on one H100.", "r²SCAN+rVV10 points that relax a cluster (first steps chosen on PET-MAD-S v1.6.0, corrected to them), in the DFT code, 4 runs (87 atoms): 15 to 65 s each on one H100.", "r²SCAN+rVV10 points that relax a cluster (first steps chosen on PET-OMat-S v1.0.0, corrected to them), in the DFT code (87 atoms): 29 s on one H100.", "r²SCAN+rVV10 points that relax a cluster, with the search for lower states (first steps chosen on PET-MAD-S v1.6.0, corrected to them), in the DFT code, 2 runs (87 atoms): 52 to 85 s each on one H100.", "r²SCAN+rVV10 points that relax a cluster, with the search for lower states (first steps chosen on PET-OMat-S v1.0.0, corrected to them), in the DFT code (87 atoms): 81 s on one H100.", "RPBE points that relax a cluster, with the search for lower states (first steps chosen on PET-MAD-S v1.6.0, corrected to them), in the DFT code (87 atoms): 47 s on one H100.", "PBEsol points that relax a cluster, with the search for lower states (first steps chosen on PET-MAD-S v1.6.0, corrected to them), in the DFT code (87 atoms): 27 s on one H100.", "r²SCAN+rVV10 single points of a cluster lifted off its slab, with the search for lower states, in the DFT code (3 atoms): 18 s on one H100."]}